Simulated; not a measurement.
{"material": "P6₃/mmc AuSn(0001) on Fm-3m Xe(111)", "family": "metals on semiconductors and insulators", "design": {"substrate": "Xe", "film": "AuSn", "fit": 1}, "method": "One abrupt interface between two stoichiometric slabs in vacuum, at 0 K, with the film strained to the substrate. Indices are on the axes of each space group's standard setting. Each crystal was relaxed beforehand in r²SCAN+rVV10 in VASP. The learned potential PET-MAD ranked its faces and endings, and with D3 chose the arrangement, and but for magnetic metals and some other magnets set the film's thinning and inner displacements and each slab's far face, which DFT holds as they are. r²SCAN+rVV10 in our DFT code (PAW, 480 eV, dipole correction) relaxed up to 6 Å on each side of the interface, and the same atoms of each slab alone, for up to three pairs of endings. The values are those of the pair with the highest work of separation less the cost of its two cuts, which is the potential's less what the bare slabs gain in DFT. Band edges are those of the unstrained bulk crystals in HSE06, plus any spin–orbit shift from r²SCAN in VASP, lined up by the atoms' potentials in each slab's middle, and followed to the interface along any field there.", "check_against_measurements": {"summary": "The barriers were compared with published measurements on 249 pairs, whatever face was measured and with a pair's two barriers related by its measured gap, and were 0.45 eV off for electrons and 0.53 for holes (root mean square), with the largest misses on wide gaps. Their differences between two substrates under one metal beat predicting none, though for electrons only narrowly without the gaps of over 5 eV, but those between two metals on one substrate didn't: they were 0.44 eV off against 0.38, though 70% of those measured at 0.2 eV or more had the right sign. The works were compared with those of 62 pairs, mostly from liquid drops on ceramics or glass and then raised by 28% (the median by which the solid metals' calculated surface energies exceed their liquids' measured surface tensions), and were 0.76 J/m² too high on average, most of all on nitrides, SiC and diamond, and their differences were worse than predicting none (1.04 against 0.54 J/m²). The dipole is unchecked. Where two metals' barriers were calculated to differ by 0.65 eV or more, the measured difference was typically a third of that, so a ranking of metals is the calculation's, and may not hold in real contacts. The 25 electron barriers that were calculated at 0.6 eV or less, with 1.5 eV or more for holes, were 0.5 eV too low on average. About a fifth of the library was added after this comparison: most of its magnets, ordered alloys and semimetals, every crystal of over 24 atoms, and those with Pr, Nd or a noble gas. Eleven electron barriers with those metals, seven of them Cr's, were then 0.77 eV off, or 0.43 without Cr on BN, which was 2.2 eV too low. Three more were stopped unfinished.", "properties": {"electron barrier": {"bar": "missed, with an error in a change of substrate of 0.63 eV, against a bar of 0.40 and 1.31 for predicting no change", "least_change_taken_as_resolved": "0.65 eV"}, "hole barrier": {"bar": "missed, with an error in a change of substrate of 0.80 eV, against a bar of 0.40 and 1.71 for predicting no change", "least_change_taken_as_resolved": "0.8 eV"}}, "failed": {"a barrier's change between two metals on one substrate": "an error of 0.44 eV, against a bar of 0.40 and 0.38 for predicting no change", "work of separation": "an error in a change of 1.04 J/m², against a bar of 0.45 and 0.54 for predicting no change"}}, "known_limit": "Against measurements of liquid metals on crystals with a gap, this method's works of separation did worse than predicting no change. They are those of ideal, clean faces, and can be many times the measured ones, above all on diamond, SiC and nitrides. Our DFT code often warns that a k-mesh, which is shifted off Γ, lacks the crystal's symmetry. For 107 bulk crystals with that warning, the HSE06 gaps were within 0.1 eV of VASP's. Its effect on the slabs is untested.", "warnings": ["Nothing tests how far the two crystals would react in time, or whether this interface could be grown. Other faces, endings or oxygen contents can give very different values."], "substrate": {"formula": "Xe", "space_group": "Fm-3m", "lattice_lengths_A": [6.121, 6.121, 6.121], "face": "(111)", "cells_in_the_ending": 1, "outer_planes_before_relaxing": "Xe, Xe at 3.5 Å", "hse06_gap_eV": 6.97, "r2scan_rvv10_gap_without_spin_orbit_coupling_eV": 6.83, "spin_orbit_coupling_included": true, "bare_ionisation_energy_eV": 7.96, "bare_electron_affinity_eV": 0.99}, "film": {"formula": "AuSn", "space_group": "P6_3/mmc", "lattice_lengths_A": [4.334, 4.334, 5.586], "face": "(0001)", "cells_in_the_ending": 1, "outer_planes_before_relaxing": "Au, Sn at 1.4 Å, Au at 2.8 Å", "on_the_relaxed_bare_face": "each element's outermost atom lies at a depth of 0.0 Å for Au and 1.0 Å for Sn", "note": "The lattice lengths are the unstrained crystal's, and the bare levels the strained film's.", "bare_work_function_eV": 4.73}, "fit": "1 cell of AuSn(0001) on 1 of Xe(111), with [2-1-10] along [10-1], in 16.2 Å² and 16 atoms; the film is strained by −0.1% and −0.1% in the plane and +0.4% along its normal", "values": {"electron_barrier_eV": 3.24, "hole_barrier_eV": 3.73, "work_of_separation_J_per_m2": 0.26, "shortest_distance_across_A": 3.79, "interface_dipole_eV": 0.51}, "standard_errors": {}, "definitions": {"electron_barrier_eV": "The substrate's conduction edge less the Fermi level.", "hole_barrier_eV": "The Fermi level less the substrate's valence edge.", "work_of_separation_J_per_m2": "The energy to part the interface into two relaxed slabs, with the film still strained.", "shortest_distance_across_A": "The shortest distance between an atom of the substrate and one of the film.", "interface_dipole_eV": "How far joining raises the film's levels against the substrate's, from where a common vacuum level puts them."}, "search": ["the learned potential PET-MAD, with D3's dispersion, relaxed 32 placings of 2 pairs of endings, and has a work of separation of 0.20 J/m² for this one", "AuSn ends, before relaxing and in one cell of its face, in Au, Sn at 1.4 Å, Au at 2.8 Å"], "other_endings": ["in the same DFT with AuSn ending in Sn, Au at 1.4 Å, Sn at 2.8 Å, which ranks 0.08 J/m² behind: electron barrier 3.04 eV, hole barrier 3.93 eV, dipole +0.31 eV and work of separation 0.20 J/m², with a bare work function of 4.34 eV for AuSn and Sn–Xe nearest across (its joined cell's furthest atom, of Sn, moved 0.20 Å)"], "bonding": "shortest distance across 3.79 Å (Au–Xe, the film's atom first); contacts within 1.17 times their covalent radii and 0.7 Å of both atoms' shortest: none", "structure": {"cell_A": [[4.328, 0.0, 0.0], [-2.164, 3.748, 0.0], [0.0, 0.0, 48.0]], "symbols": "Xe Xe Xe Xe Xe Xe Sn Au Sn Au Sn Au Sn Au Sn Au", "substrate_atoms": 6, "positions_from_the_learned_potential_A": [[2.16, 1.24, 7.2], [-0.01, 2.5, 10.82], [0.0, -0.0, 14.43], [2.16, 1.25, 17.96], [-0.13, 2.43, 21.55], [1.97, 3.64, 25.11], [-0.3, 3.68, 40.8], [1.87, 2.43, 39.6], [-0.29, 1.18, 38.15], [1.87, 2.42, 36.72], [-0.29, 3.67, 35.32], [1.87, 2.43, 33.91], [-0.29, 1.25, 32.51], [1.88, 2.56, 31.11], [-0.28, 2.65, 29.33], [1.89, 1.35, 28.35]], "relaxed_positions_A": [[2.16, 1.24, 7.2], [-0.01, 2.5, 10.82], [0.0, 0.0, 14.43], [2.16, 1.25, 17.96], [-0.12, 2.43, 21.58], [1.96, 3.59, 25.21], [-0.25, 3.6, 40.72], [1.91, 2.35, 39.53], [-0.25, 1.1, 38.08], [1.92, 2.35, 36.65], [-0.24, 3.6, 35.24], [1.92, 2.35, 33.84], [-0.28, 1.21, 32.37], [1.88, 2.53, 31.05], [-0.29, 2.77, 29.32], [1.88, 1.44, 28.33]], "largest_force_eV_per_A": 0.034}, "run_times": ["structure search with the learned potential PET-MAD and D3 (16 atoms): 87 s on 16 vCPUs (AMD EPYC).", "r²SCAN+rVV10 potentials and edges of a bulk crystal in our DFT code (1 atoms): 4 s on 16 vCPUs (AMD EPYC).", "HSE06 band edges of a bulk crystal in our DFT code (1 atoms): 6 s on 16 vCPUs (AMD EPYC).", "r²SCAN+rVV10 relaxation of a slab in our DFT code, 5 runs (6 to 16 atoms): 21 to 41 s each on 16 vCPUs (AMD EPYC, Intel Xeon).", "r²SCAN+rVV10 single point of a slab in our DFT code, 5 runs (6 to 16 atoms): 10 to 90 s each on 16 vCPUs (AMD EPYC, Intel Xeon)."]}